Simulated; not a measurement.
{"subject": "A substitution in water: the Si–O bond of Si–OH at a corner of the cube Si₈O₁₂, whose other corners bear H, attacked in water by water, helped by H₃PO₄, with 3 further water molecules", "context": "The cluster is a free molecule that stands for one site of SiO₂, with no lattice to hold it. The etchant is met in hot phosphoric acid. Clusters and etchants are crossed systematically, so this needn't be a workable etch, and one step's rate isn't a film's etch rate.", "cluster_smiles": "O1[SiH]2O[SiH]3O[SiH]4O[SiH]1O[SiH]1O[SiH](O2)O[SiH](O3)O[Si:1]([OH:2])(O4)O1", "etchant_smiles": "[OH2:3].OP(O)(O)=O", "numbered_atoms": "1 is the centre, 2 leaves it, and 3 or an atom like it attacks. Protons on N, O, S and halogens are free to move, so the names are of the starting forms.", "total_charge": 0, "method": {"search": "A learned potential (OrbMol-v2), with a correction for the solvent that we fitted to DFT, searched at random for the complexes, intermediates and saddles, with protons passing directly or by way of the other molecules. It kept only paths on which the named etchant breaks the named bond, though a water may bind the centre too, and which leave the cluster's other bonds whole. So an attack by another of the molecules, on another bond or on a capping group may be faster. Most of that search ran on a quicker network that we taught to copy the potential, which then refined the lowest. All structures are closed shells, so no path by way of radicals, or of the solid's own electrons and holes, was searched.", "structures_and_vibrations": "B3LYP-D4 in PySCF, in a C-PCM continuum of water with SMD's radii (but at least 2 Å for metals), then converged the lowest candidates, followed each saddle downhill to both its ends by relaxations in short steps, and gave the vibrations, by differences of its forces. Its basis is def2-SVP on H to F, and def2-TZVP on heavier atoms without the main groups' f functions, with diffuse functions on N, chalcogens and halogens. Every structure, vibration and energy here is from DFT or beyond. ", "energies": "Final energies are single points by PySCF, in the def2-TZVPD basis with density fitting, in SMD's continuum of water at 25 °C, with SMD18's radii for Br and I and at least 2 Å for each metal. Elements past Kr have def2's scalar-relativistic core potentials, and there is no other relativity, no spin–orbit coupling and no counterpoise correction. The second continuum is C-PCM, with 1.2 times the van der Waals radii (1.32 Å for H, and at least 2.4 Å for metals) and no surface tensions. The values in a vacuum are on the same structures. There most ions with two or more negative charges don't bind their last electrons, which only the basis holds in.", "charges_and_bond_orders": "Charges, Wiberg's bond orders (both in intrinsic atomic orbitals) and frontier levels are ωB97M-V's in SMD. Atoms are numbered by their lines in that point's own structure, and angles are in degrees.", "free_energies": "A free energy adds to each method's energy the zero-point and thermal terms of a rigid rotor and harmonic oscillator, with Grimme's free-rotor entropy for soft modes, at 1 mol/L. Each state is the lowest arrangement that was found for it, with no symmetry number or entropy of conformers, so values are for one bond. Changes of conformer and of hydrogen bonds, the moves of protons away from an intermediate's centre or within the reactants' and products' complexes, and a metal's uptake of water are all taken to be fast.", "barriers_and_rates": "The barrier is the largest rise in free energy along the path, from the separate reactants, their complex, or any intermediate that is reached before that rise's top. B3LYP-D4, with estimated thermal terms, judges which minima off the path are so reached. But where such a minimum seemed deep enough to raise the barrier, and its way in lay within about 30 kJ/mol of that top, ωB97M-V at 25 °C settles it for all methods. Every method's barrier is along the path that is lowest by ωB97M-V, which needn't be its own lowest. Rates are Eyring's, with no tunnelling or recrossing. The continuum is that of pure water at 25 °C at every temperature, which is a rough stand-in for a hot or concentrated bath, and its own entropy is counted in the energy. Bringing molecules together costs a gas's entropy here, so a barrier from the separate reactants probably grows too fast with temperature, by roughly 15 kJ/mol in 100 K, and these rates give no reliable activation energy."}, "known_errors": "These calculations missed their check against measurements, in every method. On 31 measured rates of molecules in water, ωB97M-V's barriers are 13 kJ/mol (17%) off on average, which is over a hundredfold in rate. It orders 49 of 53 clearly different pairs of molecules' rates rightly, but its differences are about as far off as the measured ones are large. Against 19 etch rates of Si, Ge and their compounds, each taken as one site's barrier, it's 27 kJ/mol (30%) off, and orders only 16 of 21 clear pairs rightly, so it doesn't predict selectivities. Its 22 activation energies are 30 kJ/mol (51%) too low on average. No molecule tested an oxidation, fluoride's attack on Si, or any bond of Si or Ge but Si–O, and nothing tested HfO₂, ZrO₂, a low-k film or any III–V compound but AlN. For Si–O bonds, ωB97M-V's barriers are 13 kJ/mol (19%) too high on average for four methylsiloxanes with H₃O⁺ and OH⁻, but 30 (30%) too low against six etch rates of silica. Water's own path also runs in such a bath, so a barrier above water's doesn't mean that this etchant slows the step. In our own tests, three new searches in place of the one, with an earlier and less thorough way of following them up, moved 102 barriers by 4 kJ/mol (6%) on average, 13 of them by over 10, and by at most 26. Converging and vibrating the structures again in a triple-zeta basis on every atom moved 21 smaller cases' barriers by 1.2 kJ/mol (1.4%) on average, and by at most 4. The forces leave out the grid's response. Adding it, on a finer grid, moved 34 structures' free energies by 0.3 kJ/mol on average (0.4% of a typical barrier), and by at most 3.", "separate_reactants": {"about": "The zero of every level is the cluster alone at 1 mol/L, and the etchant together with its waters at 1 mol/L, each in the continuum.", "cluster": {"centre": "Si2", "centre's_charge": 1.97, "centre's_neighbours": [{"atoms": "Si2–O1", "group": "OH, which leaves", "length_ang": 1.62, "bond_order": 0.79, "charge": -0.9, "hydrogen_bonds_accepted": 0}, {"atoms": "Si2–O3", "group": "O(Si)", "length_ang": 1.626, "bond_order": 0.71, "charge": -1.01, "hydrogen_bonds_accepted": 0, "angle_from_the_leaving_atom": 111}, {"atoms": "Si2–O20", "group": "O(Si)", "length_ang": 1.626, "bond_order": 0.71, "charge": -1.01, "hydrogen_bonds_accepted": 0, "angle_from_the_leaving_atom": 111}, {"atoms": "Si2–O21", "group": "O(Si)", "length_ang": 1.622, "bond_order": 0.72, "charge": -1.01, "hydrogen_bonds_accepted": 0, "angle_from_the_leaving_atom": 106}], "highest_filled_eV": -11.339, "lowest_empty_eV": 0.742}, "etchant_with_its_waters": {"molecules": "H₃PO₄ + 4 H₂O", "highest_filled_eV": -11.133}}, "mechanism": "associative: the centre takes a new group, and the bond breaks afterwards", "lowest_path_found": [{"point": "the reactants' complex", "molecules": "Si₈H₈O₁₃ + H₃PO₄ + 4 H₂O", "free_energy_at_25_C_kJ_per_mol": {"ωB97M-V": 13.6, "PBE0-D3(BJ)": 8.7, "r²SCAN-D4": 8.4, "LC-ωPBE-D3(BJ)": 8.7, "ωB97M-V in C-PCM": 19.3}, "energy_without_thermal_terms_by_ωB97M-V_kJ_per_mol": -51.2, "centre": "Si18", "centre's_charge": 1.95, "centre's_neighbours": [{"atoms": "Si18–O19", "group": "OH, which leaves", "length_ang": 1.61, "bond_order": 0.82, "charge": -0.92, "hydrogen_bonds_accepted": 0}, {"atoms": "Si18–O17", "group": "O(Si)", "length_ang": 1.63, "bond_order": 0.7, "charge": -1.01, "hydrogen_bonds_accepted": 0, "angle_from_the_leaving_atom": 112}, {"atoms": "Si18–O20", "group": "O(Si)", "length_ang": 1.629, "bond_order": 0.71, "charge": -1.01, "hydrogen_bonds_accepted": 0, "angle_from_the_leaving_atom": 112}, {"atoms": "Si18–O21", "group": "O(Si)", "length_ang": 1.627, "bond_order": 0.71, "charge": -1.01, "hydrogen_bonds_accepted": 0, "angle_from_the_leaving_atom": 107}]}, {"point": "saddle 1", "what": "Between the two ends of its descents, Si18–O29 forms, H41 moves from O23 to O19 and H46 moves from O29 to O27.", "unstable_mode_per_cm": "517i", "that_mode_mostly_changes": ["O29–H46", "O27–H46"], "free_energy_at_25_C_kJ_per_mol": {"ωB97M-V": 85.8, "PBE0-D3(BJ)": 79.3, "r²SCAN-D4": 72.7, "LC-ωPBE-D3(BJ)": 78.7, "ωB97M-V in C-PCM": 87.7}, "energy_without_thermal_terms_by_ωB97M-V_kJ_per_mol": 20.4, "centre": "Si18", "centre's_charge": 1.9, "centre's_neighbours": [{"atoms": "Si18–O19", "group": "OH₂, which leaves", "length_ang": 1.751, "bond_order": 0.55, "charge": -0.7, "hydrogen_bonds_accepted": 0}, {"atoms": "Si18–O17", "group": "O(Si)", "length_ang": 1.655, "bond_order": 0.69, "charge": -1.0, "hydrogen_bonds_accepted": 0, "angle_from_the_leaving_atom": 128}, {"atoms": "Si18–O20", "group": "O(Si)", "length_ang": 1.669, "bond_order": 0.64, "charge": -1.0, "hydrogen_bonds_accepted": 1, "angle_from_the_leaving_atom": 113}, {"atoms": "Si18–O21", "group": "O(Si)", "length_ang": 1.705, "bond_order": 0.6, "charge": -1.02, "hydrogen_bonds_accepted": 0, "angle_from_the_leaving_atom": 86}, {"atoms": "Si18–O29", "group": "OH", "length_ang": 1.801, "bond_order": 0.51, "charge": -0.8, "hydrogen_bonds_accepted": 1, "angle_from_the_leaving_atom": 84}], "other_changing_bonds": [{"atoms": "O19–H41", "length_ang": 1.025, "bond_order": 0.64}, {"atoms": "O23–H41", "length_ang": 1.549, "bond_order": 0.17}, {"atoms": "O27–H46", "length_ang": 1.158, "bond_order": 0.47}, {"atoms": "O29–H46", "length_ang": 1.262, "bond_order": 0.36}]}, {"point": "intermediate 1", "what": "an adduct", "molecules": "Si₈H₁₀O₁₄ + H₃PO₄ + 3 H₂O", "free_energy_at_25_C_kJ_per_mol": {"ωB97M-V": 61.4, "PBE0-D3(BJ)": 63.4, "r²SCAN-D4": 59.6, "LC-ωPBE-D3(BJ)": 58.6, "ωB97M-V in C-PCM": 61.1}, "energy_without_thermal_terms_by_ωB97M-V_kJ_per_mol": -5.2, "centre": "Si18", "centre's_charge": 1.88, "centre's_neighbours": [{"atoms": "Si18–O19", "group": "OH₂, which leaves", "length_ang": 1.947, "bond_order": 0.37, "charge": -0.71, "hydrogen_bonds_accepted": 0}, {"atoms": "Si18–O17", "group": "O(Si)", "length_ang": 1.647, "bond_order": 0.69, "charge": -1.0, "hydrogen_bonds_accepted": 0, "angle_from_the_leaving_atom": 85}, {"atoms": "Si18–O20", "group": "O(Si)", "length_ang": 1.666, "bond_order": 0.64, "charge": -1.0, "hydrogen_bonds_accepted": 1, "angle_from_the_leaving_atom": 85}, {"atoms": "Si18–O21", "group": "O(Si)", "length_ang": 1.71, "bond_order": 0.6, "charge": -1.01, "hydrogen_bonds_accepted": 0, "angle_from_the_leaving_atom": 179}, {"atoms": "Si18–O29", "group": "OH", "length_ang": 1.667, "bond_order": 0.71, "charge": -0.85, "hydrogen_bonds_accepted": 1, "angle_from_the_leaving_atom": 86}], "imaginary_modes_counted_as_real_per_cm": ["109i"]}, {"point": "saddle 2", "what": "Between the two ends of its descents, Si18–O19 breaks.", "unstable_mode_per_cm": "121i", "that_mode_mostly_changes": ["Si18–O19"], "free_energy_at_25_C_kJ_per_mol": {"ωB97M-V": 68.0, "PBE0-D3(BJ)": 70.3, "r²SCAN-D4": 68.4, "LC-ωPBE-D3(BJ)": 68.6, "ωB97M-V in C-PCM": 70.1}, "energy_without_thermal_terms_by_ωB97M-V_kJ_per_mol": 0.1, "centre": "Si18", "centre's_charge": 1.91, "centre's_neighbours": [{"atoms": "Si18–O19", "group": "OH₂, which leaves", "length_ang": 2.289, "bond_order": 0.21, "charge": -0.75, "hydrogen_bonds_accepted": 0}, {"atoms": "Si18–O17", "group": "O(Si)", "length_ang": 1.635, "bond_order": 0.7, "charge": -1.0, "hydrogen_bonds_accepted": 0, "angle_from_the_leaving_atom": 80}, {"atoms": "Si18–O20", "group": "O(Si)", "length_ang": 1.671, "bond_order": 0.64, "charge": -1.01, "hydrogen_bonds_accepted": 0, "angle_from_the_leaving_atom": 175}, {"atoms": "Si18–O21", "group": "O(Si)", "length_ang": 1.632, "bond_order": 0.7, "charge": -1.0, "hydrogen_bonds_accepted": 0, "angle_from_the_leaving_atom": 83}, {"atoms": "Si18–O30", "group": "OH", "length_ang": 1.653, "bond_order": 0.73, "charge": -0.86, "hydrogen_bonds_accepted": 1, "angle_from_the_leaving_atom": 77}]}, {"point": "the products' complex", "molecules": "Si₈H₈O₁₃ + H₃PO₄ + 4 H₂O", "free_energy_at_25_C_kJ_per_mol": {"ωB97M-V": 18.9, "PBE0-D3(BJ)": 13.6, "r²SCAN-D4": 13.4, "LC-ωPBE-D3(BJ)": 12.4, "ωB97M-V in C-PCM": 22.9}, "energy_without_thermal_terms_by_ωB97M-V_kJ_per_mol": -42.2, "centre": "Si18", "centre's_charge": 1.94, "centre's_neighbours": [{"atoms": "Si18–O19", "group": "OH₂, which leaves", "length_ang": 4.352, "bond_order": 0, "charge": -0.74, "hydrogen_bonds_accepted": 1}, {"atoms": "Si18–O17", "group": "O(Si)", "length_ang": 1.624, "bond_order": 0.71, "charge": -1.01, "hydrogen_bonds_accepted": 0}, {"atoms": "Si18–O20", "group": "O(Si)", "length_ang": 1.622, "bond_order": 0.72, "charge": -1.01, "hydrogen_bonds_accepted": 0}, {"atoms": "Si18–O21", "group": "O(Si)", "length_ang": 1.628, "bond_order": 0.72, "charge": -1.0, "hydrogen_bonds_accepted": 0}, {"atoms": "Si18–O30", "group": "OH", "length_ang": 1.62, "bond_order": 0.78, "charge": -0.9, "hydrogen_bonds_accepted": 1}]}], "barrier": {"at_25_C_kJ_per_mol": {"ωB97M-V": 85.8, "PBE0-D3(BJ)": 79.3, "r²SCAN-D4": 72.7, "LC-ωPBE-D3(BJ)": 78.7, "ωB97M-V in C-PCM": 87.7}, "range_over_the_methods_kJ_per_mol": 15.0, "that_range_as_percent_of_ωB97M-V's_barrier": 17, "by_ωB97M-V_it_runs": "from the separate reactants to saddle 1", "its_parts_by_ωB97M-V_kJ_per_mol": {"energy_in_a_vacuum": -40.4, "the_continuum": 60.8, "zero_point_energy": 1.3, "thermal_enthalpy": -3.9, "minus_T_times_entropy": 68.0}, "the_same_rise_by_the_structures'_B3LYP-D4_kJ_per_mol": 80.5}, "rates": [{"celsius": 25, "barrier_by_ωB97M-V_kJ_per_mol": 85.8, "log10_of_the_rate_per_second_with_1_mol_per_L_of_etchant": {"ωB97M-V": -2.2, "PBE0-D3(BJ)": -1.1, "r²SCAN-D4": 0.1, "LC-ωPBE-D3(BJ)": -1.0, "ωB97M-V in C-PCM": -2.6}, "log10_of_the_dilute_rate_constant_from_the_separate_reactants_by_ωB97M-V_L_per_mol_s": -2.2}, {"celsius": 80, "barrier_by_ωB97M-V_kJ_per_mol": 98.6, "log10_of_the_rate_per_second_with_1_mol_per_L_of_etchant": {"ωB97M-V": -1.7, "PBE0-D3(BJ)": -0.8, "r²SCAN-D4": 0.2, "LC-ωPBE-D3(BJ)": -0.7, "ωB97M-V in C-PCM": -2.0}}, {"celsius": 160, "barrier_by_ωB97M-V_kJ_per_mol": 117.3, "log10_of_the_rate_per_second_with_1_mol_per_L_of_etchant": {"ωB97M-V": -1.2, "PBE0-D3(BJ)": -0.4, "r²SCAN-D4": 0.4, "LC-ωPBE-D3(BJ)": -0.3, "ωB97M-V in C-PCM": -1.4}}], "another_path": {"mechanism": "associative: the centre takes a new group, and the bond breaks afterwards", "points": ["the reactants' complex", {"point": "saddle 3", "what": "Between the two ends of its descents, Si18–O29 forms.", "unstable_mode_per_cm": "125i", "that_mode_mostly_changes": ["Si18–O29"], "free_energy_at_25_C_kJ_per_mol": {"ωB97M-V": 65.7, "PBE0-D3(BJ)": 70.9, "r²SCAN-D4": 67.3, "LC-ωPBE-D3(BJ)": 65.8, "ωB97M-V in C-PCM": 70.1}, "energy_without_thermal_terms_by_ωB97M-V_kJ_per_mol": -2.8, "centre": "Si18", "centre's_charge": 1.9, "centre's_neighbours": [{"atoms": "Si18–O19", "group": "OH, which leaves", "length_ang": 1.646, "bond_order": 0.74, "charge": -0.86, "hydrogen_bonds_accepted": 1}, {"atoms": "Si18–O17", "group": "O(Si)", "length_ang": 1.629, "bond_order": 0.71, "charge": -0.99, "hydrogen_bonds_accepted": 0, "angle_from_the_leaving_atom": 120}, {"atoms": "Si18–O20", "group": "O(Si)", "length_ang": 1.642, "bond_order": 0.68, "charge": -1.0, "hydrogen_bonds_accepted": 1, "angle_from_the_leaving_atom": 115}, {"atoms": "Si18–O21", "group": "O(Si)", "length_ang": 1.671, "bond_order": 0.64, "charge": -1.01, "hydrogen_bonds_accepted": 0, "angle_from_the_leaving_atom": 99}, {"atoms": "Si18–O29", "group": "OH₂", "length_ang": 2.31, "bond_order": 0.21, "charge": -0.75, "hydrogen_bonds_accepted": 0, "angle_from_the_leaving_atom": 78}]}, {"point": "intermediate 2", "what": "an adduct", "molecules": "Si₈H₁₀O₁₄ + H₃PO₄ + 3 H₂O", "free_energy_at_25_C_kJ_per_mol": {"ωB97M-V": 62.5, "PBE0-D3(BJ)": 64.2, "r²SCAN-D4": 60.4, "LC-ωPBE-D3(BJ)": 58.9, "ωB97M-V in C-PCM": 65.8}, "energy_without_thermal_terms_by_ωB97M-V_kJ_per_mol": -9.2, "centre": "Si18", "centre's_charge": 1.88, "centre's_neighbours": [{"atoms": "Si18–O19", "group": "OH, which leaves", "length_ang": 1.669, "bond_order": 0.71, "charge": -0.85, "hydrogen_bonds_accepted": 1}, {"atoms": "Si18–O17", "group": "O(Si)", "length_ang": 1.65, "bond_order": 0.68, "charge": -1.0, "hydrogen_bonds_accepted": 0, "angle_from_the_leaving_atom": 124}, {"atoms": "Si18–O20", "group": "O(Si)", "length_ang": 1.669, "bond_order": 0.64, "charge": -1.0, "hydrogen_bonds_accepted": 1, "angle_from_the_leaving_atom": 115}, {"atoms": "Si18–O21", "group": "O(Si)", "length_ang": 1.708, "bond_order": 0.59, "charge": -1.01, "hydrogen_bonds_accepted": 0, "angle_from_the_leaving_atom": 93}, {"atoms": "Si18–O29", "group": "OH₂", "length_ang": 1.941, "bond_order": 0.38, "charge": -0.71, "hydrogen_bonds_accepted": 0, "angle_from_the_leaving_atom": 83}]}, {"point": "saddle 4", "what": "Between the two ends of its descents, Si18–O19 breaks, H41 moves from O23 to O19 and H46 moves from O29 to O27.", "unstable_mode_per_cm": "449i", "that_mode_mostly_changes": ["O19–H41", "O23–H41"], "free_energy_at_25_C_kJ_per_mol": {"ωB97M-V": 86.3, "PBE0-D3(BJ)": 80.1, "r²SCAN-D4": 73.3, "LC-ωPBE-D3(BJ)": 79.6, "ωB97M-V in C-PCM": 87.6}, "energy_without_thermal_terms_by_ωB97M-V_kJ_per_mol": 19.2, "centre": "Si18", "centre's_charge": 1.89, "centre's_neighbours": [{"atoms": "Si18–O19", "group": "OH, which leaves", "length_ang": 1.798, "bond_order": 0.51, "charge": -0.8, "hydrogen_bonds_accepted": 1}, {"atoms": "Si18–O17", "group": "O(Si)", "length_ang": 1.653, "bond_order": 0.69, "charge": -1.0, "hydrogen_bonds_accepted": 0, "angle_from_the_leaving_atom": 89}, {"atoms": "Si18–O20", "group": "O(Si)", "length_ang": 1.668, "bond_order": 0.64, "charge": -1.0, "hydrogen_bonds_accepted": 1, "angle_from_the_leaving_atom": 88}, {"atoms": "Si18–O21", "group": "O(Si)", "length_ang": 1.71, "bond_order": 0.59, "charge": -1.02, "hydrogen_bonds_accepted": 0, "angle_from_the_leaving_atom": 174}, {"atoms": "Si18–O29", "group": "OH₂", "length_ang": 1.75, "bond_order": 0.56, "charge": -0.7, "hydrogen_bonds_accepted": 0, "angle_from_the_leaving_atom": 87}], "other_changing_bonds": [{"atoms": "O19–H41", "length_ang": 1.271, "bond_order": 0.35}, {"atoms": "O23–H41", "length_ang": 1.148, "bond_order": 0.48}, {"atoms": "O27–H46", "length_ang": 1.535, "bond_order": 0.18}, {"atoms": "O29–H46", "length_ang": 1.027, "bond_order": 0.64}]}, "the products' complex"], "barrier_at_25_C_kJ_per_mol": {"ωB97M-V": 86.3, "PBE0-D3(BJ)": 80.1, "r²SCAN-D4": 73.3, "LC-ωPBE-D3(BJ)": 79.6, "ωB97M-V in C-PCM": 87.6}}, "other_saddles_or_held_points": {"about": "These are the structures' own B3LYP-D4 energies, with no thermal terms, above the reactants' complex. None is on the paths above.", "list": [{"between": ["the reactants' complex", "an adduct"], "is_a_saddle": true, "energy_kJ_per_mol": 75.3, "changing_bonds_ang": ["Si–O 1.90", "O–H 1.18", "O–H 1.24"]}, {"between": ["the reactants' complex", "an adduct"], "is_a_saddle": true, "energy_kJ_per_mol": 77.9, "changing_bonds_ang": ["Si–O 2.01", "O–H 1.16", "O–H 1.26"]}, {"between": ["the products' complex", "an adduct"], "is_a_saddle": true, "energy_kJ_per_mol": 78.0, "changing_bonds_ang": ["Si–O 2.00", "O–H 1.14", "O–H 1.29"]}, {"between": ["the products' complex", "an adduct"], "is_a_saddle": true, "energy_kJ_per_mol": 79.7, "changing_bonds_ang": ["Si–O 1.83", "O–H 1.28", "O–H 1.15", "O–H 1.41", "O–H 1.07"]}, {"between": ["intermediate 2", "an adduct"], "is_a_saddle": true, "energy_kJ_per_mol": 80.0, "changing_bonds_ang": ["O–H 1.27", "O–H 1.15"]}, {"between": ["intermediate 1", "an adduct"], "is_a_saddle": true, "energy_kJ_per_mol": 90.2, "changing_bonds_ang": ["O–H 1.18", "O–H 1.23"]}]}, "starts_in_the_search": 9955, "doubts": ["Some of these results are doubtful; see the notes after them."], "series": ["Si–OH on a siloxane cage, in which what changes is the cage", "Si–OH at a corner of the cube Si₈O₁₂, whose other corners bear H with each etchant"], "structures_ang": {"the separate cluster": ["O -2.585 -3.057 -1.117", "Si -1.547 -1.897 -0.668", "O -1.271 -1.941 0.934", "Si -0.601 -1.269 2.260", "O 1.021 -1.266 2.093", "Si 2.337 -0.847 1.224", "O 2.424 0.780 1.140", "Si 1.728 2.200 0.742", "O 0.303 2.332 1.523", "Si -1.209 1.779 1.781", "O -1.126 0.269 2.392", "O -2.009 1.737 0.360", "Si -2.156 1.140 -1.150", "O -0.839 1.555 -2.018", "Si 0.783 1.553 -2.188", "O 1.457 2.229 -0.866", "O 1.303 0.013 -2.320", "Si 1.389 -1.495 -1.704", "O 2.191 -1.449 -0.285", "O -0.125 -2.044 -1.441", "O -2.243 -0.487 -1.066", "H -2.368 -3.989 -0.963", "H -0.978 -2.028 3.448", "H 3.540 -1.378 1.857", "H 2.606 3.305 1.117", "H -1.906 2.657 2.717", "H -3.359 1.670 -1.784", "H 1.159 2.307 -3.380", "H 2.081 -2.377 -2.639"], "the reactants' complex": ["O -2.179 -0.001 3.995", "Si -2.028 -1.588 3.650", "O -0.547 -1.864 3.030", "Si 0.599 -1.497 1.923", "O 0.889 0.105 1.992", "Si 0.378 1.633 1.747", "O -0.818 1.955 2.815", "Si -2.248 1.545 3.479", "O -3.424 1.675 2.354", "Si -3.976 1.281 0.871", "O -4.272 -0.322 0.820", "Si -3.751 -1.853 1.035", "O -3.157 -2.003 2.547", "O -2.566 -2.173 -0.038", "Si -1.129 -1.751 -0.691", "O 0.030 -1.885 0.445", "O -1.218 -0.207 -1.199", "Si -1.361 1.381 -0.861", "O -1.234 2.288 -2.186", "O -0.226 1.770 0.240", "O -2.838 1.650 -0.234", "O 1.639 -2.383 -3.452", "O 4.461 0.100 -1.938", "P 3.087 0.051 -1.130", "O 3.052 1.271 -0.164", "O 2.000 0.002 -2.149", "O 3.141 -1.153 -0.149", "O 2.503 3.530 -1.220", "O 1.191 2.298 -3.272", "O 2.571 -3.433 -1.131", "H -2.214 -2.377 4.866", "H 1.807 -2.255 2.223", "H 1.467 2.580 1.953", "H -2.545 2.428 4.604", "H -5.204 2.020 0.589", "H -4.859 -2.785 0.844", "H -0.831 -2.634 -1.814", "H -0.360 2.325 -2.665", "H 1.690 -1.478 -3.062", "H 0.695 -2.539 -3.609", "H 5.264 0.140 -1.390", "H 2.843 2.191 -0.578", "H 2.172 -3.181 -2.006", "H 2.008 3.253 -2.030", "H 1.860 4.013 -0.677", "H 1.532 1.407 -2.998", "H 1.341 2.379 -4.226", "H 2.918 -2.086 -0.536", "H 1.846 -3.824 -0.620"], "saddle 1": ["O 0.959 -0.823 -4.289", "Si -0.216 -1.899 -4.640", "O -0.150 -3.127 -3.568", "Si -0.460 -3.671 -2.060", "O 0.621 -3.019 -1.028", "Si 1.579 -1.769 -0.602", "O 2.187 -1.070 -1.950", "Si 1.771 -0.013 -3.126", "O 0.811 1.141 -2.499", "Si -0.685 1.592 -2.003", "O -1.754 1.116 -3.159", "Si -2.627 -0.168 -3.650", "O -1.667 -1.165 -4.521", "O -3.189 -0.974 -2.349", "Si -2.892 -1.971 -1.090", "O -1.959 -3.208 -1.623", "O -2.107 -1.211 0.100", "Si -0.862 -0.252 0.618", "O -0.937 1.085 1.747", "O 0.698 -0.654 0.182", "O -1.077 0.913 -0.608", "O 0.317 3.833 3.815", "O 0.140 1.084 4.070", "P 1.409 0.274 4.103", "O 1.817 0.079 5.619", "O 2.635 1.023 3.474", "O 1.244 -1.097 3.427", "O 0.073 3.348 1.196", "O -0.778 -1.254 2.112", "O 2.304 1.655 0.992", "H -0.030 -2.412 -5.995", "H -0.361 -5.129 -2.032", "H 2.683 -2.252 0.226", "H 2.975 0.586 -3.698", "H -0.718 3.055 -1.923", "H -3.746 0.274 -4.480", "H -4.162 -2.500 -0.596", "H -0.652 2.013 1.408", "H 0.241 2.872 4.025", "H -0.432 4.253 4.264", "H -0.612 1.017 2.717", "H 2.627 -0.437 5.780", "H 2.522 1.278 2.485", "H -0.338 4.028 0.640", "H 0.130 3.710 2.123", "H 0.278 -1.229 2.803", "H -1.083 -2.165 1.989", "H 1.854 0.877 0.610", "H 1.622 2.362 0.964"], "intermediate 1": ["O 2.943 1.049 -3.225", "Si 4.218 0.373 -2.465", "O 3.843 -1.162 -2.057", "Si 3.016 -2.200 -1.108", "O 1.437 -2.147 -1.514", "Si 0.141 -1.280 -1.991", "O 0.605 -0.205 -3.135", "Si 1.323 1.259 -3.270", "O 0.862 2.203 -2.030", "Si 0.996 2.635 -0.453", "O 2.600 2.728 -0.106", "Si 3.953 1.898 0.253", "O 4.545 1.221 -1.112", "O 3.606 0.715 1.321", "Si 2.811 -0.680 1.627", "O 3.184 -1.754 0.449", "O 1.217 -0.434 1.642", "Si -0.176 -0.032 0.860", "O -0.697 -1.870 1.232", "O -0.445 -0.437 -0.734", "O 0.279 1.580 0.515", "O -2.589 2.831 1.030", "O -3.038 -2.441 0.131", "P -4.136 -1.504 0.491", "O -4.539 -0.498 -0.635", "O -5.455 -2.318 0.789", "O -3.839 -0.698 1.805", "O -0.637 -2.503 3.812", "O -1.513 0.415 1.749", "O -2.799 1.260 -1.269", "H 5.382 0.380 -3.347", "H 3.531 -3.554 -1.293", "H -0.869 -2.173 -2.556", "H 0.949 1.873 -4.542", "H 0.417 3.971 -0.295", "H 4.956 2.795 0.822", "H 3.255 -1.203 2.918", "H -0.701 -2.126 2.198", "H -3.432 3.053 1.457", "H -2.087 3.661 1.007", "H -1.570 -2.150 0.835", "H -3.835 0.218 -0.889", "H -6.261 -1.794 0.945", "H -0.675 -1.695 4.348", "H -1.408 -3.020 4.094", "H -2.908 -0.284 1.835", "H -1.765 1.362 1.631", "H -1.950 0.778 -1.244", "H -2.747 1.902 -0.523"], "saddle 2": ["O 0.818 -1.936 3.792", "Si 0.328 -0.581 4.554", "O 1.537 0.514 4.537", "Si 2.424 1.563 3.654", "O 3.382 0.733 2.634", "Si 3.490 -0.423 1.477", "O 2.844 -1.804 2.078", "Si 1.469 -2.596 2.447", "O 0.411 -2.443 1.217", "Si -0.565 -1.528 0.286", "O -1.555 -0.658 1.262", "Si -1.695 0.512 2.391", "O -0.955 0.040 3.761", "O -0.989 1.876 1.832", "Si 0.414 2.661 1.510", "O 1.410 2.508 2.792", "O 1.095 2.004 0.196", "Si 1.420 0.682 -0.707", "O -0.173 1.674 -2.017", "O 2.690 0.023 0.157", "O 0.310 -0.512 -0.620", "O -2.546 2.333 -0.725", "O -2.271 -1.552 -5.407", "P -1.851 -1.097 -3.941", "O -3.062 -1.495 -3.044", "O -1.511 0.347 -3.978", "O -0.674 -2.024 -3.484", "O -3.687 -0.161 -0.967", "O 1.638 -1.085 -4.085", "O 2.197 0.856 -2.156", "H -0.041 -0.892 5.932", "H 3.235 2.389 4.544", "H 4.904 -0.656 1.182", "H 1.754 -4.008 2.686", "H -1.375 -2.399 -0.558", "H -3.110 0.770 2.649", "H 0.129 4.076 1.283", "H -0.965 1.944 -1.502", "H -3.449 -0.610 -0.140", "H -3.047 3.048 -1.150", "H -2.451 -2.502 -5.517", "H -0.552 1.125 -2.744", "H -3.284 0.739 -0.894", "H -3.247 -0.941 -2.194", "H -2.438 2.609 0.200", "H 2.352 -1.733 -3.976", "H 1.833 -0.372 -3.434", "H 3.146 0.666 -2.086", "H 0.261 -1.682 -3.727"], "the products' complex": ["O -4.142 -1.339 1.504", "Si -3.652 -0.260 2.625", "O -2.083 -0.527 2.976", "Si -0.525 -0.686 2.520", "O -0.413 -1.872 1.406", "Si -0.844 -2.380 -0.084", "O -2.463 -2.596 -0.122", "Si -3.956 -1.953 0.004", "O -4.122 -0.751 -1.086", "Si -3.648 0.669 -1.731", "O -3.670 1.815 -0.573", "Si -3.339 2.361 0.927", "O -3.816 1.245 2.018", "O -1.730 2.590 1.078", "Si -0.252 1.943 0.816", "O -0.017 0.717 1.866", "O -0.213 1.371 -0.705", "Si -0.587 0.249 -1.819", "O 3.115 2.418 -1.088", "O -0.458 -1.229 -1.166", "O -2.121 0.509 -2.295", "O 2.902 -2.664 1.974", "O 4.643 -1.150 -1.292", "P 3.050 -1.128 -1.251", "O 2.620 0.067 -0.338", "O 2.550 -2.408 -0.529", "O 2.574 -1.043 -2.656", "O 3.247 -0.015 2.401", "O 1.613 2.882 -3.277", "O 0.394 0.368 -3.104", "H -4.463 -0.398 3.832", "H 0.297 -1.022 3.679", "H -0.182 -3.641 -0.396", "H -4.962 -2.983 -0.237", "H -4.537 1.043 -2.826", "H -4.042 3.618 1.166", "H 0.772 2.964 1.010", "H 2.610 2.628 -1.921", "H 2.985 0.150 1.472", "H 2.983 -1.729 2.297", "H 5.080 -1.195 -0.423", "H 2.839 1.029 -0.677", "H 2.103 -3.021 2.393", "H 2.618 0.493 2.936", "H 2.689 -2.507 0.494", "H 4.052 2.530 -1.312", "H 1.153 2.017 -3.354", "H 2.109 2.981 -4.104", "H 1.242 -0.163 -3.028"], "saddle 3": ["O 1.088 -0.364 -4.095", "Si -0.266 -1.167 -4.520", "O -0.484 -2.420 -3.497", "Si -0.923 -2.925 -2.009", "O 0.257 -2.544 -0.950", "Si 1.380 -1.486 -0.426", "O 2.160 -0.846 -1.713", "Si 2.003 0.269 -2.899", "O 1.265 1.591 -2.301", "Si -0.114 2.347 -1.846", "O -1.251 2.071 -2.995", "Si -2.332 0.980 -3.541", "O -1.544 -0.161 -4.404", "O -3.070 0.271 -2.271", "Si -3.006 -0.794 -1.036", "O -2.296 -2.165 -1.572", "O -2.129 -0.190 0.188", "Si -0.751 0.531 0.674", "O -0.746 1.421 2.058", "O 0.653 -0.261 0.359", "O -0.634 1.777 -0.433", "O 0.562 3.781 1.757", "O 0.616 1.063 4.272", "P 1.847 0.085 4.163", "O 2.383 -0.038 5.647", "O 3.039 0.847 3.507", "O 1.486 -1.210 3.530", "O -1.861 -3.626 1.587", "O -0.966 -1.105 2.290", "O 2.588 1.933 1.242", "H -0.143 -1.660 -5.889", "H -1.135 -4.370 -2.019", "H 2.341 -2.166 0.437", "H 3.322 0.619 -3.421", "H 0.140 3.786 -1.768", "H -3.324 1.638 -4.388", "H -4.361 -1.088 -0.576", "H -0.436 2.351 1.912", "H 0.325 4.424 1.070", "H 0.674 4.300 2.569", "H 0.047 1.132 3.442", "H 1.875 -0.644 6.215", "H 2.855 1.286 2.590", "H -1.193 -4.239 1.244", "H -2.610 -3.713 0.977", "H -0.108 -1.258 2.748", "H -1.257 -1.983 1.953", "H 1.942 2.662 1.388", "H 2.092 1.255 0.750"], "intermediate 2": ["O 1.055 -0.281 -4.125", "Si -0.294 -1.085 -4.563", "O -0.485 -2.376 -3.582", "Si -0.927 -2.935 -2.113", "O 0.243 -2.578 -1.035", "Si 1.385 -1.546 -0.495", "O 2.145 -0.870 -1.776", "Si 1.975 0.300 -2.905", "O 1.239 1.590 -2.242", "Si -0.160 2.274 -1.724", "O -1.278 2.077 -2.914", "Si -2.364 1.007 -3.488", "O -1.585 -0.103 -4.401", "O -3.097 0.252 -2.242", "Si -3.020 -0.863 -1.051", "O -2.311 -2.209 -1.657", "O -2.153 -0.330 0.204", "Si -0.764 0.344 0.785", "O -0.702 1.405 2.072", "O 0.691 -0.356 0.362", "O -0.686 1.595 -0.376", "O 0.700 3.734 1.620", "O 0.558 1.213 4.333", "P 1.736 0.174 4.248", "O 2.259 0.023 5.731", "O 2.975 0.854 3.590", "O 1.302 -1.101 3.610", "O -1.647 -3.495 1.671", "O -0.928 -0.988 2.188", "O 2.585 1.725 1.232", "H -0.179 -1.530 -5.950", "H -1.121 -4.381 -2.175", "H 2.364 -2.274 0.311", "H 3.289 0.678 -3.422", "H 0.077 3.710 -1.552", "H -3.362 1.695 -4.305", "H -4.378 -1.186 -0.616", "H -0.397 2.305 1.815", "H 0.540 4.390 0.923", "H 0.840 4.250 2.429", "H -0.003 1.262 3.488", "H 1.681 -0.490 6.322", "H 2.830 1.211 2.627", "H -0.917 -3.990 1.265", "H -2.403 -3.640 1.080", "H -0.105 -1.095 2.745", "H -1.219 -1.903 1.915", "H 1.987 2.504 1.322", "H 2.032 1.035 0.820"], "saddle 4": ["O 3.219 0.792 -3.048", "Si 4.488 0.111 -2.281", "O 4.116 -1.435 -1.912", "Si 3.297 -2.477 -0.960", "O 1.716 -2.431 -1.360", "Si 0.421 -1.587 -1.881", "O 0.901 -0.501 -3.007", "Si 1.597 0.975 -3.122", "O 1.100 1.905 -1.885", "Si 1.231 2.308 -0.299", "O 2.834 2.473 0.035", "Si 4.161 1.621 0.441", "O 4.784 0.932 -0.904", "O 3.757 0.448 1.498", "Si 3.031 -0.987 1.783", "O 3.466 -2.027 0.596", "O 1.421 -0.842 1.787", "Si 0.053 -0.403 0.969", "O -0.678 -1.993 1.381", "O -0.215 -0.758 -0.638", "O 0.605 1.184 0.651", "O -2.266 2.542 0.998", "O -2.801 -2.626 0.413", "P -3.925 -1.618 0.695", "O -4.276 -0.793 -0.590", "O -5.204 -2.521 0.929", "O -3.613 -0.726 1.871", "O -4.653 1.834 1.974", "O -1.295 0.336 1.804", "O -2.508 0.944 -1.293", "H 5.666 0.145 -3.143", "H 3.819 -3.829 -1.146", "H -0.557 -2.496 -2.477", "H 1.234 1.591 -4.397", "H 0.586 3.608 -0.104", "H 5.160 2.505 1.039", "H 3.488 -1.502 3.072", "H -0.585 -2.290 2.299", "H -3.171 2.474 1.409", "H -1.918 3.426 1.188", "H -1.787 -2.361 0.882", "H -3.586 -0.080 -0.859", "H -6.037 -2.034 1.060", "H -4.378 0.887 1.995", "H -4.862 2.060 2.894", "H -2.187 -0.161 1.923", "H -1.539 1.301 1.542", "H -1.676 0.439 -1.223", "H -2.434 1.635 -0.599"]}, "notes_on_the_results": {"doubts": ["For intermediate 1: a further imaginary mode of 109i cm⁻¹ remained, though it was pushed along that mode and relaxed again."]}, "run_times": ["search by a learned potential (OrbMol-v2) plus a model of solvation (49 atoms): 1,215 s on 32 vCPUs (AMD EPYC).", "convergence of saddles, with the descents to their ends, by B3LYP-D4 in C-PCM water, in PySCF, 10 runs (49 atoms): 2,281 to 14,126 s each on 32 vCPUs (AMD EPYC, Intel Xeon).", "relaxation of the lowest candidates by B3LYP-D4 in C-PCM water, in PySCF, 7 runs (29 to 49 atoms): 208 to 4,051 s each on 32 vCPUs (AMD EPYC).", "vibrations by B3LYP-D4 in C-PCM water, in PySCF, 50 runs (29 to 49 atoms): 735 to 4,898 s each on 32 vCPUs (AMD EPYC, Intel Xeon).", "def2-TZVPD single points in PySCF, in four functionals in SMD water, and in ωB97M-V also in C-PCM and a vacuum, 12 runs (49 atoms): 2,017 to 2,813 s each on 32 vCPUs (AMD EPYC, Intel Xeon).", "search by a learned potential (OrbMol-v2) plus a model of solvation, 2 runs (20 to 29 atoms): 565 to 636 s each on 16 vCPUs (AMD EPYC, Intel Xeon).", "relaxation of the lowest candidates by B3LYP-D4 in C-PCM water, in PySCF (20 atoms): 182 s on 8 vCPUs (AMD EPYC).", "vibrations by B3LYP-D4 in C-PCM water, in PySCF (20 atoms): 343 s on 16 vCPUs (AMD EPYC).", "search by a learned potential (OrbMol-v2) plus a model of solvation (3 atoms): 10 s on 4 vCPUs (AMD EPYC).", "relaxation of the lowest candidates by B3LYP-D4 in C-PCM water, in PySCF (3 atoms): 17 s on 4 vCPUs (AMD EPYC).", "vibrations by B3LYP-D4 in C-PCM water, in PySCF (3 atoms): 7 s on 4 vCPUs (AMD EPYC).", "def2-TZVPD single points in PySCF, in four functionals in SMD water, and in ωB97M-V also in C-PCM and a vacuum (29 atoms): 876 s on 16 vCPUs (Intel Xeon).", "def2-TZVPD single points in PySCF, in four functionals in SMD water, and in ωB97M-V also in C-PCM and a vacuum, 2 runs (3 to 20 atoms): 18 to 464 s each on 4 vCPUs (AMD EPYC, Intel Xeon)."]}